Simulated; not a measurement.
{"material": "I4₁/a SrWO₄(001) on Cmcm Gd₃NbO₇(010)", "family": "junctions of semiconductors and insulators", "design": {"substrate": "Gd3NbO7", "film": "SrWO4", "fit": 1}, "method": "One abrupt interface between two stoichiometric slabs in vacuum, at 0 K, with the film strained to the substrate. Indices are on the axes of each space group's standard setting. Each crystal was relaxed beforehand in r²SCAN+rVV10 in VASP. The learned potential PET-MAD ranked its faces and endings, and with D3 chose the arrangement, and but for magnetic metals and some other magnets set the film's thinning and inner displacements and each slab's far face, which DFT holds as they are. r²SCAN+rVV10 in our DFT code (PAW, 480 eV, dipole correction) relaxed up to 6 Å on each side of the interface, and the same atoms of each slab alone, for up to three pairs of endings. The values are those of the pair with the highest work of separation less the cost of its two cuts, which is the potential's less what the bare slabs gain in DFT. Band edges are those of the unstrained bulk crystals in HSE06, plus any spin–orbit shift from r²SCAN in VASP, lined up by the atoms' potentials in each slab's middle, and followed to the interface along any field there.", "check_against_measurements": {"summary": "The valence offsets were compared with published measurements on 103 pairs, whatever face was measured, and the conduction offsets on 40, many of them derived from measured gaps. They were 0.91 and 0.93 eV off (root mean square). Half of the valence offsets were within 0.38 eV, but 19 missed by over 1 eV, and the worst by 3.9 eV. Sorted afterwards, those with a face that is said to be made neutral by a partly filled plane, or with a warning of a field, did no better than predicting no change, and those with a gap of over 6 eV were about 1.2 eV off. The work and the dipole are unchecked. About a fifth of the library was added after this comparison: most of its magnets, ordered alloys and semimetals, every crystal of over 24 atoms, and those with Pr, Nd or a noble gas.", "properties": {"valence offset": {"bar": "missed, with a mean error in a change of 0.92 eV, against a bar of 0.35 and 1.76 for predicting no change", "least_change_taken_as_resolved": "0.95 eV"}, "conduction offset": {"bar": "missed, with a mean error in a change of 0.70 eV, against a bar of 0.35 and 1.42 for predicting no change", "least_change_taken_as_resolved": "0.95 eV"}}}, "known_limit": "Where our DFT code holds a lanthanide's 4f shell in the core, it uses pslibrary's PAW files with an added f projector. That projector was set by agreement with VASP, so a repeat in VASP isn't wholly independent. Our DFT code often warns that a k-mesh, which is shifted off Γ, lacks the crystal's symmetry. For 107 bulk crystals with that warning, the HSE06 gaps were within 0.1 eV of VASP's. Its effect on the slabs is untested.", "warnings": ["The 4f electrons of Gd are held in the core, as for a trivalent atom, by pslibrary's PAW files with an added f projector that was set by agreement with VASP.", "Nothing tests how far the two crystals would react in time, or whether this interface could be grown. Other faces, endings or oxygen contents can give very different values."], "caution": "Some of these results are doubtful; see the notes after them.", "substrate": {"formula": "Gd3NbO7", "space_group": "Cmcm", "lattice_lengths_A": [7.429, 10.543, 7.512], "face": "(010)", "cells_in_the_ending": 1, "outer_planes_before_relaxing": "O, Gd₂ at 1.4 Å, O₅ at 2.5 Å (the cut goes through a plane of O₆, and leaves it partly filled, with O)", "on_the_relaxed_bare_face": "each element's outermost atom lies at a depth of 0.0 Å for O, 1.3 Å for Gd and 3.6 Å for Nb", "hse06_gap_eV": 4.26, "r2scan_rvv10_gap_without_spin_orbit_coupling_eV": 3.24, "spin_orbit_coupling_included": true, "bare_ionisation_energy_eV": 6.92, "bare_electron_affinity_eV": 2.66}, "film": {"formula": "SrWO4", "space_group": "I4_1/a", "lattice_lengths_A": [5.406, 5.406, 11.843], "face": "(001)", "cells_in_the_ending": 1, "outer_planes_before_relaxing": "O₂, SrW at 1.0 Å, O₂ at 2.0 Å, O₂ at 3.0 Å", "on_the_relaxed_bare_face": "each element's outermost atom lies at a depth of 0.0 Å for O, 0.9 Å for Sr and 1.0 Å for W", "note": "The lattice lengths are the unstrained crystal's, and the bare levels the strained film's.", "hse06_gap_eV": 5.95, "r2scan_rvv10_gap_without_spin_orbit_coupling_eV": 4.91, "spin_orbit_coupling_included": true, "bare_ionisation_energy_eV": 8.31, "bare_electron_affinity_eV": 2.36}, "fit": "2 cells of SrWO₄(001) on 1 of Gd₃NbO₇(010), with [1-10] along [100], in 55.8 Å² and 172 atoms; the film is strained by −1.7% and −2.8% in the plane and +1.8% along its normal", "values": {"valence_offset_eV": -1.83, "conduction_offset_eV": -0.14, "work_of_separation_J_per_m2": 0.85, "shortest_distance_across_A": 2.35, "interface_dipole_eV": -0.44, "alignment": "between types I and II, as the two conduction edges are nearly level"}, "standard_errors": {}, "definitions": {"valence_offset_eV": "The film's valence edge less the substrate's.", "conduction_offset_eV": "The film's conduction edge less the substrate's.", "work_of_separation_J_per_m2": "The energy to part the interface into two relaxed slabs, with the film still strained.", "shortest_distance_across_A": "The shortest distance between an atom of the substrate and one of the film.", "interface_dipole_eV": "How far joining raises the film's levels against the substrate's, from where a common vacuum level puts them."}, "search": ["the learned potential PET-MAD, with D3's dispersion, relaxed 32 placings, and has a work of separation of 0.90 J/m² for this one", "Gd₃NbO₇ ends, before relaxing and in one cell of its face, in O, Gd₂ at 1.4 Å, O₅ at 2.5 Å (the cut goes through a plane of O₆, and leaves it partly filled, with O)", "SrWO₄ ends, before relaxing and in one cell of its face, in O₂, SrW at 1.0 Å, O₂ at 2.0 Å, O₂ at 3.0 Å", "the potential has no spin, and was given Y in place of Gd"], "other_endings": [], "bonding": "shortest distance across 2.35 Å (Sr–O, the film's atom first); contacts within 1.17 times their covalent radii and 0.7 Å of both atoms' shortest: Sr–O 1.8 per nm² at 2.35 Å, O–Gd 3.6 per nm² at 2.40–2.41 Å", "structure": {"cell_A": [[7.429, 0.0, 0.0], [0.0, 7.512, 0.0], [0.0, 0.0, 57.6]], "symbols": "O Gd Gd O O O O O O Gd Gd Nb Nb O O O O O O O Gd Gd Gd Gd O O O O O O O Gd Gd Nb Nb O O O O O O O Gd Gd Gd Gd O O O O O O O Gd Gd Nb Nb O O O O O O O Gd Gd Gd Gd O O O O O O O Gd Gd Nb Nb O O O O O O Gd Gd O O O Sr W O O O O Sr W O O O O Sr W O O O O Sr W O O O O Sr W O O O O Sr W O O O O Sr W O O O O Sr W O O O O Sr W O O O O Sr W O O O O Sr W O O O O Sr W O O O O Sr W O O O O Sr W O O", "substrate_atoms": 88, "positions_from_the_learned_potential_A": [[7.34, 5.63, 6.95], [5.76, 5.65, 8.27], [1.55, 5.61, 8.21], [3.64, 5.62, 8.97], [5.79, 0.14, 9.3], [5.8, 3.64, 9.26], [1.54, 0.11, 9.2], [1.53, 3.6, 9.22], [7.4, 5.63, 9.85], [3.73, 3.89, 10.52], [3.46, 7.41, 10.48], [7.41, 3.69, 10.39], [7.36, 0.06, 10.4], [7.43, 1.88, 11.16], [1.55, 7.33, 11.76], [1.43, 4.0, 11.79], [6.2, 7.24, 11.91], [5.97, 3.97, 11.82], [3.72, 1.88, 11.57], [3.73, 5.66, 11.83], [1.72, 1.89, 12.87], [5.71, 1.87, 12.87], [1.94, 5.66, 13.22], [5.48, 5.61, 13.25], [0.0, 1.88, 14.24], [0.0, 5.63, 14.31], [2.26, 0.24, 14.37], [2.26, 3.52, 14.37], [5.17, 0.24, 14.37], [5.17, 3.52, 14.37], [3.71, 5.63, 14.98], [0.0, 3.76, 15.68], [0.0, 0.0, 15.68], [3.71, 3.76, 15.68], [3.71, 0.0, 15.68], [3.71, 1.88, 16.37], [5.17, 7.27, 16.98], [5.17, 3.99, 16.98], [2.26, 7.27, 16.98], [2.26, 3.99, 16.98], [0.0, 1.88, 17.04], [0.0, 5.63, 17.11], [5.44, 1.88, 18.12], [1.99, 1.88, 18.12], [5.7, 5.63, 18.5], [1.72, 5.63, 18.5], [3.71, 1.88, 19.51], [3.71, 5.63, 19.58], [5.97, 0.24, 19.64], [5.97, 3.52, 19.64], [1.46, 0.24, 19.64], [1.46, 3.52, 19.64], [0.0, 5.63, 20.25], [3.71, 3.76, 20.95], [3.71, 0.0, 20.95], [0.0, 3.76, 20.95], [0.0, 0.0, 20.95], [0.0, 1.88, 21.64], [1.46, 7.27, 22.25], [1.46, 3.99, 22.25], [5.97, 7.27, 22.25], [5.97, 3.99, 22.25], [3.71, 1.88, 22.31], [3.71, 5.63, 22.38], [1.78, 1.85, 23.4], [5.66, 1.9, 23.38], [2.0, 5.61, 23.77], [5.43, 5.67, 23.76], [7.42, 1.85, 24.74], [7.43, 5.62, 25.03], [2.17, 0.17, 24.84], [2.41, 3.47, 24.81], [4.92, 0.29, 24.71], [5.27, 3.58, 24.86], [3.73, 5.63, 25.47], [7.18, 3.61, 26.08], [0.26, 0.11, 26.11], [3.71, 3.82, 26.27], [3.74, 7.46, 26.24], [3.72, 1.88, 26.79], [5.35, 7.33, 27.29], [5.31, 3.8, 27.47], [2.15, 7.42, 27.4], [2.24, 3.99, 27.45], [0.04, 1.88, 27.53], [5.41, 1.73, 28.43], [2.08, 2.0, 28.42], [3.71, 1.46, 29.69], [4.7, 4.62, 50.65], [0.1, 4.09, 50.65], [2.4, 4.35, 49.69], [2.4, 0.59, 49.64], [2.72, 2.1, 48.7], [2.09, 6.6, 48.71], [3.93, 4.78, 47.67], [0.88, 3.93, 47.67], [4.26, 2.47, 46.69], [0.55, 2.47, 46.69], [1.98, 2.12, 45.69], [2.84, 6.58, 45.69], [0.98, 4.66, 44.68], [3.83, 4.04, 44.67], [2.4, 0.59, 43.66], [2.41, 4.35, 43.65], [2.72, 5.79, 42.64], [2.1, 2.91, 42.64], [0.24, 4.79, 41.66], [4.57, 3.91, 41.66], [4.26, 6.23, 40.65], [0.55, 6.23, 40.65], [1.97, 5.91, 39.63], [2.84, 2.78, 39.63], [4.7, 4.66, 38.65], [0.11, 4.04, 38.64], [2.4, 4.35, 37.63], [2.41, 0.59, 37.62], [2.72, 2.03, 36.61], [2.1, 6.67, 36.61], [3.91, 4.77, 35.6], [0.89, 3.92, 35.59], [4.26, 2.48, 34.6], [0.55, 2.48, 34.6], [1.98, 2.12, 33.61], [2.86, 6.51, 33.61], [0.89, 4.71, 32.65], [3.79, 3.81, 32.32], [2.57, 0.59, 31.61], [2.25, 4.33, 31.55], [2.55, 5.79, 30.63], [1.59, 3.05, 30.49], [0.98, 0.86, 50.65], [3.82, 0.34, 50.65], [6.11, 0.59, 49.69], [6.11, 4.35, 49.64], [6.44, 5.86, 48.7], [5.8, 2.84, 48.71], [0.22, 1.02, 47.67], [4.59, 0.17, 47.67], [0.55, 6.23, 46.69], [4.26, 6.23, 46.69], [5.69, 5.88, 45.69], [6.55, 2.82, 45.69], [4.7, 0.9, 44.68], [0.11, 0.28, 44.67], [6.12, 4.35, 43.66], [6.12, 0.59, 43.65], [6.43, 2.03, 42.64], [5.81, 6.67, 42.64], [3.96, 1.04, 41.66], [0.86, 0.15, 41.66], [0.55, 2.47, 40.65], [4.26, 2.47, 40.65], [5.69, 2.16, 39.63], [6.56, 6.54, 39.63], [0.98, 0.9, 38.65], [3.83, 0.28, 38.64], [6.12, 0.59, 37.63], [6.12, 4.35, 37.62], [6.43, 5.79, 36.61], [5.81, 2.91, 36.61], [0.19, 1.03, 35.58], [4.63, 0.16, 35.59], [0.56, 6.23, 34.62], [4.29, 6.21, 34.63], [5.69, 5.78, 33.61], [6.55, 2.79, 33.57], [4.76, 0.83, 32.71], [0.23, 0.22, 32.54], [6.09, 4.29, 31.57], [6.16, 0.53, 31.64], [6.44, 1.94, 30.54], [5.87, 6.62, 30.65]], "relaxed_positions_A": [[7.34, 5.63, 6.95], [5.76, 5.65, 8.27], [1.55, 5.61, 8.21], [3.64, 5.62, 8.97], [5.79, 0.14, 9.3], [5.8, 3.64, 9.26], [1.54, 0.11, 9.2], [1.53, 3.6, 9.22], [7.4, 5.63, 9.85], [3.73, 3.89, 10.52], [3.46, 7.41, 10.48], [7.41, 3.69, 10.39], [7.36, 0.06, 10.4], [7.43, 1.88, 11.16], [1.55, 7.33, 11.76], [1.43, 4.0, 11.79], [6.2, 7.24, 11.91], [5.97, 3.97, 11.82], [3.72, 1.88, 11.57], [3.73, 5.66, 11.83], [1.72, 1.89, 12.87], [5.71, 1.87, 12.87], [1.94, 5.66, 13.22], [5.48, 5.61, 13.25], [0.0, 1.88, 14.24], [0.0, 5.63, 14.31], [2.26, 0.24, 14.37], [2.26, 3.52, 14.37], [5.17, 0.24, 14.37], [5.17, 3.52, 14.37], [3.71, 5.63, 14.98], [0.0, 3.76, 15.68], [0.0, 0.0, 15.68], [3.71, 3.76, 15.68], [3.71, 0.0, 15.68], [3.71, 1.88, 16.37], [5.17, 7.27, 16.98], [5.17, 3.99, 16.98], [2.26, 7.27, 16.98], [2.26, 3.99, 16.98], [0.0, 1.88, 17.04], [0.0, 5.63, 17.11], [5.44, 1.88, 18.12], [1.99, 1.88, 18.12], [5.7, 5.63, 18.5], [1.72, 5.63, 18.5], [3.71, 1.88, 19.51], [3.71, 5.63, 19.58], [5.97, 0.24, 19.64], [5.97, 3.52, 19.64], [1.46, 0.24, 19.64], [1.46, 3.52, 19.64], [0.0, 5.63, 20.25], [3.71, 3.76, 20.95], [3.71, 0.0, 20.95], [0.0, 3.76, 20.95], [0.0, 0.0, 20.95], [0.0, 1.88, 21.64], [1.46, 7.27, 22.25], [1.46, 3.99, 22.25], [5.97, 7.27, 22.25], [5.97, 3.99, 22.25], [3.71, 1.88, 22.31], [3.71, 5.63, 22.38], [1.76, 1.85, 23.38], [5.67, 1.9, 23.38], [2.0, 5.6, 23.8], [5.43, 5.67, 23.79], [7.43, 1.86, 24.82], [7.43, 5.62, 25.05], [2.19, 0.18, 24.88], [2.43, 3.46, 24.84], [4.95, 0.29, 24.77], [5.25, 3.56, 24.92], [3.72, 5.62, 25.53], [7.22, 3.62, 26.16], [0.22, 0.1, 26.17], [3.72, 3.8, 26.29], [3.72, 7.47, 26.27], [3.72, 1.87, 26.87], [5.32, 7.31, 27.34], [5.3, 3.8, 27.53], [2.14, 7.42, 27.45], [2.2, 3.98, 27.45], [0.04, 1.86, 27.63], [5.4, 1.7, 28.51], [2.07, 2.01, 28.5], [3.71, 1.44, 29.85], [4.67, 4.65, 50.7], [0.07, 4.13, 50.7], [2.37, 4.39, 49.74], [2.37, 0.63, 49.69], [2.69, 2.14, 48.76], [2.06, 6.64, 48.76], [3.91, 4.81, 47.73], [0.85, 3.96, 47.72], [4.23, 2.51, 46.74], [0.52, 2.51, 46.75], [1.95, 2.16, 45.74], [2.81, 6.61, 45.74], [0.96, 4.69, 44.73], [3.8, 4.07, 44.72], [2.38, 0.63, 43.71], [2.38, 4.39, 43.7], [2.69, 5.82, 42.69], [2.07, 2.95, 42.69], [0.22, 4.83, 41.72], [4.55, 3.95, 41.71], [4.24, 6.27, 40.7], [0.52, 6.26, 40.7], [1.94, 5.95, 39.68], [2.82, 2.82, 39.68], [4.67, 4.69, 38.7], [0.08, 4.07, 38.7], [2.38, 4.39, 37.68], [2.38, 0.63, 37.67], [2.69, 2.07, 36.66], [2.07, 6.71, 36.66], [3.9, 4.81, 35.69], [0.84, 3.95, 35.66], [4.24, 2.52, 34.66], [0.52, 2.52, 34.66], [1.96, 2.17, 33.68], [2.83, 6.5, 33.68], [0.87, 4.71, 32.77], [3.8, 3.86, 32.43], [2.53, 0.61, 31.71], [2.24, 4.37, 31.67], [2.52, 5.81, 30.73], [1.6, 3.1, 30.6], [0.95, 0.9, 50.7], [3.79, 0.37, 50.7], [6.09, 0.63, 49.74], [6.09, 4.39, 49.69], [6.41, 5.89, 48.76], [5.77, 2.88, 48.76], [0.19, 1.06, 47.73], [4.57, 0.21, 47.72], [0.52, 6.27, 46.74], [4.24, 6.26, 46.75], [5.66, 5.91, 45.74], [6.52, 2.86, 45.74], [4.67, 0.94, 44.73], [0.08, 0.32, 44.72], [6.09, 4.39, 43.71], [6.09, 0.63, 43.7], [6.4, 2.07, 42.69], [5.79, 6.71, 42.69], [3.93, 1.07, 41.72], [0.83, 0.19, 41.71], [0.52, 2.51, 40.7], [4.24, 2.51, 40.7], [5.66, 2.19, 39.68], [6.53, 6.57, 39.68], [0.96, 0.94, 38.7], [3.8, 0.32, 38.7], [6.09, 0.63, 37.68], [6.09, 4.39, 37.67], [6.4, 5.82, 36.66], [5.79, 2.95, 36.66], [0.18, 1.08, 35.65], [4.59, 0.2, 35.67], [0.53, 6.27, 34.69], [4.26, 6.25, 34.69], [5.67, 5.81, 33.69], [6.51, 2.8, 33.63], [4.71, 0.82, 32.83], [0.19, 0.27, 32.66], [6.08, 4.35, 31.63], [6.12, 0.59, 31.75], [6.43, 1.99, 30.66], [5.89, 6.68, 30.73]], "largest_force_eV_per_A": 0.025}, "notes_on_the_results": {"warnings": ["Gd₃NbO₇'s bare levels, and so the dipole, are those of its partly filled plane, and may be far from a real surface's. So may the line-up, where the crystals hardly bond."]}, "run_times": ["structure search with the learned potential PET-MAD and D3 (172 atoms): 527 s on 16 vCPUs (AMD EPYC).", "r²SCAN+rVV10 potentials and edges of a bulk crystal in our DFT code (22 atoms): 8 s on 16 vCPUs (AMD EPYC).", "HSE06 band edges of a bulk crystal in our DFT code (22 atoms): 48 s on 60 vCPUs (AMD EPYC).", "r²SCAN+rVV10 potentials and edges of a bulk crystal in our DFT code (12 atoms): 6 s on 16 vCPUs (AMD EPYC).", "HSE06 band edges of a bulk crystal in our DFT code (12 atoms): 15 s on 16 vCPUs (Intel Xeon).", "r²SCAN+rVV10 relaxation of a slab in our DFT code, 2 runs (88 to 172 atoms): 220 to 1,795 s each on 16 vCPUs (Intel Xeon).", "r²SCAN+rVV10 single point of a slab in our DFT code, 2 runs (88 to 172 atoms): 324 to 1,892 s each on 16 vCPUs (AMD EPYC, Intel Xeon).", "r²SCAN+rVV10 relaxation of a slab in our DFT code (84 atoms): 54 s on 16 vCPUs (Intel Xeon).", "r²SCAN+rVV10 single point of a slab in our DFT code (84 atoms): 68 s on 16 vCPUs (Intel Xeon)."]}